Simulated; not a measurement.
{"series": "Competing phases: a (001) superlattice of anatase TiO₂ and another oxide, with 2 and 1 planes of cations in turn, stress-free", "what_changes": "that oxide", "about": "These values are gathered from the members' own records, and the series may have further members that aren't given here. A pair of members is compared in the methods that have both. The methods disagree on it if two put it in opposite orders, each by more than any stated margin, and it's otherwise too close to tell if one is within that margin. Signs are counted likewise. A percentage is null where the mean size is within the margin. Agreement between methods doesn't show that they're right.", "quantities": [{"quantity": "its energy over the compounds into which it could split, in meV per formula unit", "methods_and_checks": ["DFT in VASP at 0 K, in small ordered cells, from structures that the learned potential PET-MAD proposed. Each functional has its own relaxations, but for HSE06, which is on the r²SCAN+rVV10 structures. For such cells it has no check against measurements."], "members": [{"member": "GeO₂", "r²SCAN+rVV10": 143.4, "PBEsol": 106.0, "LDA": 124.6, "HSE06": 114.6}, {"member": "SnO₂", "r²SCAN+rVV10": 184.5, "PBEsol": 152.7, "LDA": 173.6, "HSE06": 151.0}], "agreement": {"margin": 1.5, "all methods": {"on_each_member's_sign": {"agree": 2, "disagree": 0}, "on_each_pair's_order": {"agree": 1, "disagree": 0}}, "PBEsol against r²SCAN+rVV10": {"on_each_member's_sign": {"agree": 2, "disagree": 0}, "on_each_pair's_order": {"agree": 1, "disagree": 0}, "mean_difference": -34.6, "mean_absolute_difference_as_percent_of_the_mean_size": 21.1, "mean_absolute_difference_in_changes_between_members_as_percent_of_their_mean_size": 13.6}, "LDA against r²SCAN+rVV10": {"on_each_member's_sign": {"agree": 2, "disagree": 0}, "on_each_pair's_order": {"agree": 1, "disagree": 0}, "mean_difference": -14.9, "mean_absolute_difference_as_percent_of_the_mean_size": 9.1, "mean_absolute_difference_in_changes_between_members_as_percent_of_their_mean_size": 19.2}, "HSE06 against r²SCAN+rVV10": {"on_each_member's_sign": {"agree": 2, "disagree": 0}, "on_each_pair's_order": {"agree": 1, "disagree": 0}, "mean_difference": -31.2, "mean_absolute_difference_as_percent_of_the_mean_size": 19.0, "mean_absolute_difference_in_changes_between_members_as_percent_of_their_mean_size": 11.4}}}]}